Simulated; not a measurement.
{"formula": "TlIO2F2", "space_group": "Pca2_1", "property": "Bader charges", "method": {"name": "r²SCAN, with Bader's analysis of the density", "program": "our DFT code", "known_error": "In our tests on over 100 crystals, our DFT code's and VASP's mean charges of an element differed by 0.01 e in the median, and by about 0.3 e at most, in perchlorates, where our DFT code's match a calculation with all the electrons."}, "notes": ["A Bader charge is not an oxidation state: in a salt it's usually smaller, and in an alloy it also counts how the atoms share the space.", "Our own script averages the atoms' charges, and gives any maximum of the density on a bond between two like atoms of a non-metal or metalloid to those atoms.", "The values leave out spin–orbit coupling.", "The remaining notes are on the crystal's structure and ground state.", "The gap of a halide in r²SCAN is typically 25 to 35% too narrow, by our tests.", "With spin–orbit coupling a gap in r²SCAN is usually too narrow, so it needn't be nearer the real one than the gap without."], "values": {"mean_charges_e": {"Tl": 0.89, "I": 2.81, "O": -1.12, "F": -0.73}, "mean_basin_volumes_Å3": {"Tl": 29.7, "I": 15.9, "O": 17.5, "F": 15.9}}, "structure": {"cell": {"a": 8.492, "b": 6.184, "c": 8.588}, "sites": [["Tl", "4a", 0.2097, 0.0306, 0], ["I", "4a", 0.0014, 0.4444, 0.2787], ["O", "4a", 0.0429, 0.6319, 0.9745], ["O", "4a", 0.1999, 0.3509, 0.2599], ["F", "4a", 0.0748, 0.8525, 0.7046], ["F", "4a", 0.0741, 0.7375, 0.3492]], "relaxed_in": "r²SCAN", "starting_structure": "a guess, made by putting other elements into another crystal's structure, and relaxing or resizing it with learned potentials"}, "ground_state": {"method": "r²SCAN", "program": "our DFT code", "energy_above_hull_meV_per_atom": 0, "magnetic_order": "none"}, "run_times": {"this_property": ["Our DFT code, r²SCAN single point with Bader charges (24 atoms, 90 k-points): 39 s on 16 vCPUs (Intel Xeon)."]}}